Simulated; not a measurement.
{"formula": "Ni12GeSi3", "space_group": "P4/mmm", "property": "Bader charges", "method": {"name": "r²SCAN, with Bader's analysis of the density", "program": "our DFT code", "known_error": "In our tests on over 100 crystals, our DFT code's and VASP's mean charges of an element differed by 0.01 e in the median, and by about 0.3 e at most, in perchlorates, where our DFT code's match a calculation with all the electrons."}, "notes": ["Sites are numbered by element in the order of the structure's list, and are given only where an element's atoms differ by 0.05 e or more.", "A Bader charge is not an oxidation state: in a salt it's usually smaller, and in an alloy it also counts how the atoms share the space.", "Our own script averages the atoms' charges, and gives any maximum of the density on a bond between two like atoms of a non-metal or metalloid to those atoms.", "Electrons between the atoms, as in an electride, count as an atom's unless the density has a maximum there."], "values": {"mean_charges_e": {"Ni": -0.13, "Ge": 0.23, "Si": 0.46}, "charges_of_unlike_sites_e": {"Ni1": -0.1, "Ni2": -0.14, "Ni3": -0.14, "Ni4": -0.12, "Ni5": -0.16}, "mean_basin_volumes_Å3": {"Ni": 10.4, "Ge": 12.2, "Si": 10.7}}, "structure": {"cell": {"a": 3.482, "c": 13.927}, "sites": [["Ni", "1a", 0, 0, 0], ["Ni", "1b", 0, 0, 0.5], ["Ni", "2g", 0, 0, 0.2527], ["Ni", "4i", 0, 0.5, 0.1297], ["Ni", "4i", 0, 0.5, 0.3763], ["Ge", "1c", 0.5, 0.5, 0], ["Si", "1d", 0.5, 0.5, 0.5], ["Si", "2h", 0.5, 0.5, 0.2524]], "relaxed_in": "r²SCAN", "starting_structure": "a guess, made by putting other elements into another crystal's structure, and relaxing or resizing it with learned potentials"}, "ground_state": {"method": "r²SCAN", "program": "our DFT code", "energy_above_hull_meV_per_atom": 1, "magnetic_order": "none"}, "run_times": {"this_property": ["Our DFT code, r²SCAN single point with Bader charges (16 atoms, 1,350 k-points): 51 s on 16 vCPUs (Intel Xeon)."]}}